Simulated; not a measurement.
{"property": "how strain changes a point defect's energies", "host": "diamond", "formula": "C", "defect": "an interstitial N", "symbol": "N_i", "method": "Plane-wave PAW DFT, in a supercell of 256 sites with one k-point away from Γ, Gaussian smearing of 0.01 eV and no symmetry, at 0 K and without vibrations, dispersion or spin–orbit coupling. Each charge starts from its own lowest site, structure and spin, which a search of many sites, rebonded shapes and random moves had found in r²SCAN and HSE06, without strain. HSE06 relaxed the atoms to 0.005 eV/Å without strain, and to 0.01 at each strain of the series. DD-r²SCAN and r²SCAN each moved the atoms again, without strain. Each method has its own lattice and elastic constants, and its cutoff's middle is 510 eV in HSE06, 570 eV in DD-r²SCAN and 570 eV in r²SCAN. DD-r²SCAN is a dielectric-dependent global hybrid on r²SCAN, whose 17.3% of exact exchange is the inverse of r²SCAN's optical permittivity. G₀W₀ gives only the slope of the host's gap, on r²SCAN's orbitals and lattice and among 6×6×6 k-points. Each relaxed cell was searched for lower electronic states, with an open shell's net spin held. A strained one starts from the unstrained structure and magnetic order, so another form may come lower under strain. Dipoles come from the stress less the perfect supercell's, averaged over the defect's own symmetry. Charged formation energies have Kumagai and Oba's correction, with r²SCAN's static permittivity and its slope in the strain. Their dipoles take the band edge's own slope, in place of the program's estimated offset.", "known_error": "Against measurements, and as a share of their mean size, HSE06 missed the volumes of 12 dopants in Si, Ge, GaAs and diamond by 20% on average, the pressure shifts of 16 levels in Si, Ge, GaAs and InP by 19%, and the traceless dipoles of 6 defects in Si and diamond by 26%, with every clear sign right. Most of those levels' shifts are largely the band's own. No other host was checked, and so no oxide or nitride.", "definitions": "Strain and stress are positive in tension. The conventional cell's a lies along x and its b in the plane of x and y, and tensors are listed as xx, yy, zz, yz, xz and xy. The elastic dipole is minus the formation energy's slope in the strain, with the atoms' chemical potentials fixed. The relaxation volume is that energy's slope in the pressure, where 1 Å³ is 6.24 meV/GPa. It's the crystal's change of volume at a fixed number of sites. An atom's listed neighbours are only its nearest, and may leave out bonds that are over about a tenth longer. A charged defect's values depend on where its electrons go, and have the Fermi level tied to the valence band's top unless they name the conduction band. Where a strain splits either edge, dipoles and slopes take its mean, while the series takes the highest valence state and the lowest conduction one. Under biaxial strain the crystal is a film on the named plane with a free face, and under uniaxial stress a bar along the named direction with free sides, both by linear elasticity. Slopes are for the printed orientation under each equivalent plane or direction. The series takes at each sign the one that lowers the energy most, as if the defect could turn. Each charge is oriented and turned by itself, so the difference of two charges' printed slopes needn't be a level's.", "notes": [], "host_crystal": {"space_group": "Fd-3m", "a_b_c_Å": {"HSE06": [3.546, 3.546, 3.546], "DD-r²SCAN": [3.546, 3.546, 3.546], "r²SCAN": [3.56, 3.56, 3.56]}, "volume_per_atom_Å3": {"HSE06": 5.57, "DD-r²SCAN": 5.57, "r²SCAN": 5.64}, "bulk_modulus_GPa": {"HSE06": 470, "DD-r²SCAN": 471, "r²SCAN": 451}, "elastic_constants_in_HSE06_GPa": {"C11": 1138, "C12": 137, "C44": 609}, "band_gap_eV": {"HSE06": 5.33, "DD-r²SCAN": 5.62, "r²SCAN": 4.36}, "gap_under_pressure_meV_per_GPa": {"HSE06": 5.3, "DD-r²SCAN": 5.5, "r²SCAN": 5.2, "G₀W₀": 6.2}, "dipole_to_add_per_unit_charge_for_the_conduction_band_in_HSE06_eV": [2.5, 2.5, 2.5, 0.0, 0.0, 0.0]}, "states": [{"charge": 1, "net_spin_μB": 0, "structure_in_HSE06": {"point_group_within_0.04_Å": "2", "in_words": "One N has 3 C at 1.25 to 1.39 Å, and lies 0.66 Å from a site of C, which in the perfect crystal has 4 neighbours at a mean 1.53 Å. One C has 1 N at 1.25 Å and 2 C at 1.41 Å, and lies 0.60 Å from a site of C, which in the perfect crystal has 4 neighbours at a mean 1.53 Å.", "nearest_atoms_Å": ["C 0.00 -0.63 0.00", "N 0.00 0.63 0.00", "C -0.95 1.08 -0.91", "C 0.95 1.08 0.91", "C 0.96 -1.12 -0.90", "C -0.96 -1.12 0.90"]}, "Bader_charges_and_volumes_in_HSE06": "N -1.55 e and 6.9 Å³; C +0.65 e and 4.5 Å³", "elastic_dipole_eV": {"HSE06": [20.3, 56.0, 8.5, 0.0, 1.6, 0.0], "DD-r²SCAN": [18.3, 57.3, 10.6, 0.0, 1.9, 0.0], "r²SCAN": [19.6, 56.5, 8.7, 0.0, 1.7, 0.0]}, "relaxation_volume_Å3": {"HSE06": 9.6, "DD-r²SCAN": 9.8, "r²SCAN": 10.0}, "relaxation_volume_with_the_Fermi_level_at_the_conduction_band_Å3": {"HSE06": 10.5, "DD-r²SCAN": 10.6, "r²SCAN": 10.9}, "slopes_of_the_formation_energy": {"meV_per_%_of_biaxial_strain": {"(0 0 1)": {"HSE06": -742, "DD-r²SCAN": -732, "r²SCAN": -742}, "(0 1 0)": {"HSE06": -154, "DD-r²SCAN": -161, "r²SCAN": -161}, "(1 0 0)": {"HSE06": -596, "DD-r²SCAN": -638, "r²SCAN": -610}}, "meV_per_%_of_strain_under_uniaxial_stress": {"[1 1 0], [1 -1 0]": {"HSE06": -368, "DD-r²SCAN": -362, "r²SCAN": -366}, "[1 0 -1]": {"HSE06": -60, "DD-r²SCAN": -61, "r²SCAN": -63}, "[0 1 1], [0 1 -1]": {"HSE06": -295, "DD-r²SCAN": -316, "r²SCAN": -301}, "[1 0 1]": {"HSE06": -92, "DD-r²SCAN": -99, "r²SCAN": -96}}}}, {"charge": 0, "net_spin_μB": 1, "structure_in_HSE06": {"point_group_within_0.04_Å": "mm2", "in_words": "One N has 3 C at 1.27 to 1.38 Å, and lies 0.66 Å from a site of C, which in the perfect crystal has 4 neighbours at a mean 1.53 Å. One C has 1 N at 1.27 Å and 2 C at 1.41 Å, and lies 0.62 Å from a site of C, which in the perfect crystal has 4 neighbours at a mean 1.53 Å. The largest moments, in μB, are 0.49 on C.", "nearest_atoms_Å": ["C 0.00 -0.63 0.00", "N 0.00 0.63 0.00", "C -0.92 1.10 -0.92", "C 0.92 1.10 0.92", "C 0.94 -1.13 -0.94", "C -0.93 -1.13 0.93"]}, "Bader_charges_and_volumes_in_HSE06": "N -1.55 e and 6.8 Å³; C +0.53 e and 4.7 Å³", "elastic_dipole_eV": {"HSE06": [12.8, 59.7, 12.8, 0.0, -1.0, 0.0], "DD-r²SCAN": [12.8, 61.1, 12.8, 0.0, -1.0, 0.0], "r²SCAN": [12.5, 60.0, 12.5, 0.0, -0.9, 0.0]}, "relaxation_volume_Å3": {"HSE06": 9.7, "DD-r²SCAN": 9.8, "r²SCAN": 10.1}, "slopes_of_the_formation_energy": {"meV_per_%_of_biaxial_strain": {"(0 0 1), (1 0 0)": {"HSE06": -694, "DD-r²SCAN": -710, "r²SCAN": -698}, "(0 1 0)": {"HSE06": -112, "DD-r²SCAN": -120, "r²SCAN": -120}}, "meV_per_%_of_strain_under_uniaxial_stress": {"[1 1 0], [1 -1 0], [0 1 1], [0 1 -1]": {"HSE06": -344, "DD-r²SCAN": -352, "r²SCAN": -344}, "[1 0 -1]": {"HSE06": -66, "DD-r²SCAN": -69, "r²SCAN": -69}, "[1 0 1]": {"HSE06": -45, "DD-r²SCAN": -49, "r²SCAN": -50}}}}, {"charge": -1, "net_spin_μB": 0, "structure_in_HSE06": {"point_group_within_0.04_Å": "mm2", "in_words": "One N has 3 C at 1.27 to 1.37 Å, and lies 0.66 Å from a site of C, which in the perfect crystal has 4 neighbours at a mean 1.53 Å. One C has 1 N at 1.27 Å and 2 C at 1.40 Å, and lies 0.62 Å from a site of C, which in the perfect crystal has 4 neighbours at a mean 1.53 Å.", "nearest_atoms_Å": ["N 0.00 -0.64 0.00", "C 0.00 0.64 0.00", "C 0.91 -1.12 -0.91", "C -0.91 -1.12 0.91", "C -0.93 1.13 -0.93", "C 0.93 1.13 0.93"]}, "Bader_charges_and_volumes_in_HSE06": "N -1.49 e and 6.7 Å³; C +0.34 e and 5.0 Å³", "elastic_dipole_eV": {"HSE06": [11.0, 64.8, 11.0, 0.0, 2.4, 0.0], "DD-r²SCAN": [11.0, 66.4, 11.0, 0.0, 2.3, 0.0], "r²SCAN": [10.6, 65.4, 10.6, 0.0, 2.2, 0.0]}, "relaxation_volume_Å3": {"HSE06": 9.9, "DD-r²SCAN": 10.0, "r²SCAN": 10.3}, "relaxation_volume_with_the_Fermi_level_at_the_conduction_band_Å3": {"HSE06": 9.0, "DD-r²SCAN": 9.1, "r²SCAN": 9.4}, "slopes_of_the_formation_energy": {"meV_per_%_of_biaxial_strain": {"(0 0 1), (1 0 0)": {"HSE06": -731, "DD-r²SCAN": -749, "r²SCAN": -738}, "(0 1 0)": {"HSE06": -64, "DD-r²SCAN": -72, "r²SCAN": -72}}, "meV_per_%_of_strain_under_uniaxial_stress": {"[1 1 0], [1 -1 0], [0 1 1], [0 1 -1]": {"HSE06": -362, "DD-r²SCAN": -371, "r²SCAN": -364}, "[1 0 -1]": {"HSE06": -8, "DD-r²SCAN": -12, "r²SCAN": -13}, "[1 0 1]": {"HSE06": -56, "DD-r²SCAN": -59, "r²SCAN": -58}}}}], "levels": [{"transition": "(+1/0)", "above_the_valence_band_eV": {"HSE06": 0.71, "DD-r²SCAN": 0.7, "r²SCAN": 0.21}, "growth_of_its_distance_from_the_valence_band_meV_per_GPa": {"HSE06": 0, "DD-r²SCAN": 0, "r²SCAN": 0}, "growth_of_its_distance_from_the_conduction_band_meV_per_GPa": {"HSE06": 5, "DD-r²SCAN": 5, "r²SCAN": 5}}, {"transition": "(0/-1)", "above_the_valence_band_eV": {"HSE06": 4.02, "DD-r²SCAN": 4.27, "r²SCAN": 3.49}, "growth_of_its_distance_from_the_valence_band_meV_per_GPa": {"HSE06": 1, "DD-r²SCAN": 1, "r²SCAN": 1}, "growth_of_its_distance_from_the_conduction_band_meV_per_GPa": {"HSE06": 4, "DD-r²SCAN": 4, "r²SCAN": 4}}], "agreement_of_the_methods": "Each of the defect's volumes and slopes has 3 methods. Of the 24 that aren't close to zero, they agree on every sign, and their range is a median 4% of the largest size.", "series_in_HSE06": {"hydrostatic_pressure": {"volume_change_%": [-1.5, 0.0, 1.5], "pressure_GPa": [7.27, 0.0, -6.85], "band_gap_eV": [5.366, 5.328, 5.291], "charge_+1": {"change_in_formation_energy_meV": [430, 0, -418], "the_same_at_the_conduction_band_meV": [468, 0, -455], "mean_distance_from_N_to_its_3_nearest_C_Å": [1.341, 1.345, 1.35]}, "charge_0": {"change_in_formation_energy_meV": [432, 0, -421], "mean_distance_from_N_to_its_3_nearest_C_Å": [1.337, 1.341, 1.345]}, "charge_-1": {"change_in_formation_energy_meV": [440, 0, -429], "mean_distance_from_N_to_its_3_nearest_C_Å": [1.334, 1.338, 1.342]}, "(+1/0)_above_the_valence_band_eV": [0.709, 0.706, 0.704], "(0/-1)_above_the_valence_band_eV": [4.024, 4.017, 4.009]}, "biaxial_strain_on_(0 0 1)_unless_another_is_named": {"strain_%": [-2.0, -1.0, 0.0, 1.0, 2.0], "stress_GPa": [-26.73, -12.88, 0.0, 11.97, 23.08], "volume_change_per_unit_strain": 1.76, "band_gap_eV": [5.069, 5.2, 5.328, 4.952, 4.591], "rise_of_the_valence_top_beyond_its_mean_slope_meV": [146, 69, 0, 130, 254], "what_spin–orbit_coupling_would_add_to_that_rise_meV": [0, 0, 0, -5, -5], "charge_+1": {"plane": ["(0 1 0)", "(0 1 0)", null, "(0 0 1)", "(0 0 1)"], "change_in_formation_energy_meV": [457, 224, 0, -619, -1240], "the_same_at_the_conduction_band_meV": [198, 96, 0, -995, -1977], "mean_distance_from_N_to_its_3_nearest_C_Å": [1.332, 1.339, 1.345, 1.351, 1.356]}, "charge_0": {"plane": ["(0 1 0)", "(0 1 0)", null, "(0 0 1)", "(0 0 1)"], "change_in_formation_energy_meV": [233, 114, 0, -687, -1359], "mean_distance_from_N_to_its_3_nearest_C_Å": [1.329, 1.335, 1.341, 1.346, 1.351]}, "charge_-1": {"plane": ["(0 1 0)", "(0 1 0)", null, "(0 0 1)", "(0 0 1)"], "change_in_formation_energy_meV": [-7, -3, 0, -850, -1674], "mean_distance_from_N_to_its_3_nearest_C_Å": [1.327, 1.332, 1.338, 1.343, 1.348]}, "(+1/0)_above_the_valence_band_eV": [0.483, 0.596, 0.706, 0.639, 0.588], "(0/-1)_above_the_valence_band_eV": [3.777, 3.9, 4.017, 3.853, 3.702]}, "uniaxial_stress_along_[1 1 0]_unless_another_is_named": {"strain_%": [-1.0, 0.0, 1.0], "stress_GPa": [-12.67, 0.0, 11.93], "volume_change_per_unit_strain": 0.87, "band_gap_eV": [5.247, 5.328, 5.13], "rise_of_the_valence_top_beyond_its_mean_slope_meV": [52, 0, 63], "what_spin–orbit_coupling_would_add_to_that_rise_meV": [-4, 0, -4], "charge_+1": {"direction": ["[1 0 -1]", null, "[1 1 0]"], "change_in_formation_energy_meV": [112, 0, -310], "the_same_at_the_conduction_band_meV": [31, 0, -509], "mean_distance_from_N_to_its_3_nearest_C_Å": [1.345, 1.345, 1.348]}, "charge_0": {"direction": ["[1 0 1]", null, "[1 1 0]"], "change_in_formation_energy_meV": [45, 0, -343], "mean_distance_from_N_to_its_3_nearest_C_Å": [1.336, 1.341, 1.343]}, "charge_-1": {"direction": ["[1 0 -1]", null, "[1 1 0]"], "change_in_formation_energy_meV": [-44, 0, -424], "mean_distance_from_N_to_its_3_nearest_C_Å": [1.333, 1.338, 1.34]}, "(+1/0)_above_the_valence_band_eV": [0.639, 0.706, 0.674], "(0/-1)_above_the_valence_band_eV": [3.927, 4.017, 3.936]}}, "run_times": ["HSE06 relaxation and search for lower states of the perfect supercell, in the DFT code (256 atoms): 982 s on 8 vCPUs (AMD EPYC).", "HSE06 relaxation and search for lower states, in the DFT code, 3 runs (257 atoms): 29 to 34 s each on one H200.", "HSE06 relaxations and searches for lower states under strain of the perfect supercell, in the DFT code, 4 runs (256 atoms): 34 to 77 s each on one H200.", "HSE06 relaxations and searches for lower states under strain of the perfect supercell, in the DFT code, 2 runs (256 atoms): 44 to 67 s each on one H100.", "HSE06 relaxations and searches for lower states under strain, in the DFT code, 3 runs (257 atoms): 171 to 217 s each on one H200.", "DD-r²SCAN relaxation and search for lower states of the perfect supercell, in the DFT code (256 atoms): 31 s on one H200.", "DD-r²SCAN relaxation and search for lower states, in the DFT code, 3 runs (257 atoms): 30 to 56 s each on one H200.", "r²SCAN relaxation and search for lower states of the perfect supercell, in the DFT code (256 atoms): 198 s on 8 vCPUs (AMD EPYC).", "r²SCAN relaxation and search for lower states, in the DFT code, 3 runs (257 atoms): 191 to 301 s each on 8 vCPUs (AMD EPYC)."]}